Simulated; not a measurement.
{"material": "Fm-3m CdF₂(111) on Pnma YF₃(101)", "family": "junctions of semiconductors and insulators", "design": {"substrate": "YF3", "film": "CdF2", "fit": 1}, "method": "One abrupt interface between two stoichiometric slabs in vacuum, at 0 K, with the film strained to the substrate. Indices are on the axes of each space group's standard setting. Each crystal was relaxed beforehand in r²SCAN+rVV10 in VASP. The learned potential PET-MAD ranked its faces and endings, and with D3 chose the arrangement, and but for magnetic metals and some other magnets set the film's thinning and inner displacements and each slab's far face, which DFT holds as they are. r²SCAN+rVV10 in our DFT code (PAW, 480 eV, dipole correction) relaxed up to 6 Å on each side of the interface, and the same atoms of each slab alone, for up to three pairs of endings. The values are those of the pair with the highest work of separation less the cost of its two cuts, which is the potential's less what the bare slabs gain in DFT. Band edges are those of the unstrained bulk crystals in HSE06, plus any spin–orbit shift from r²SCAN in VASP, lined up by the atoms' potentials in each slab's middle, and followed to the interface along any field there.", "check_against_measurements": {"summary": "The valence offsets were compared with published measurements on 103 pairs, whatever face was measured, and the conduction offsets on 40, many of them derived from measured gaps. They were 0.91 and 0.93 eV off (root mean square). Half of the valence offsets were within 0.38 eV, but 19 missed by over 1 eV, and the worst by 3.9 eV. Sorted afterwards, those with a face that is said to be made neutral by a partly filled plane, or with a warning of a field, did no better than predicting no change, and those with a gap of over 6 eV were about 1.2 eV off. The work and the dipole are unchecked. About a fifth of the library was added after this comparison: most of its magnets, ordered alloys and semimetals, every crystal of over 24 atoms, and those with Pr, Nd or a noble gas.", "properties": {"valence offset": {"bar": "missed, with a mean error in a change of 0.92 eV, against a bar of 0.35 and 1.76 for predicting no change", "least_change_taken_as_resolved": "0.95 eV"}, "conduction offset": {"bar": "missed, with a mean error in a change of 0.70 eV, against a bar of 0.35 and 1.42 for predicting no change", "least_change_taken_as_resolved": "0.95 eV"}}}, "known_limit": "Our DFT code often warns that a k-mesh, which is shifted off Γ, lacks the crystal's symmetry. For 107 bulk crystals with that warning, the HSE06 gaps were within 0.1 eV of VASP's. Its effect on the slabs is untested.", "warnings": ["Nothing tests how far the two crystals would react in time, or whether this interface could be grown. Other faces, endings or oxygen contents can give very different values."], "caution": "Some of these results are doubtful; see the notes after them.", "substrate": {"formula": "YF3", "space_group": "Pnma", "lattice_lengths_A": [6.37, 6.835, 4.34], "face": "(101)", "cells_in_the_ending": 1, "outer_planes_before_relaxing": "F, F at 0.6 Å, F₂ at 1.0 Å, Y at 1.3 Å (the cut goes through a plane of F₂, and leaves it partly filled, with F)", "on_the_relaxed_bare_face": "each element's outermost atom lies at a depth of 0.0 Å for F and 1.3 Å for Y", "hse06_gap_eV": 10.31, "r2scan_rvv10_gap_without_spin_orbit_coupling_eV": 8.72, "spin_orbit_coupling_included": true, "bare_ionisation_energy_eV": 10.91, "bare_electron_affinity_eV": 0.59}, "film": {"formula": "CdF2", "space_group": "Fm-3m", "lattice_lengths_A": [5.378, 5.378, 5.378], "face": "(111)", "cells_in_the_ending": 1, "outer_planes_before_relaxing": "F, Cd at 0.8 Å, F at 1.6 Å", "on_the_relaxed_bare_face": "each element's outermost atom lies at a depth of 0.0 Å for F and 0.7 Å for Cd", "note": "The lattice lengths are the unstrained crystal's, and the bare levels the strained film's.", "hse06_gap_eV": 5.22, "r2scan_rvv10_gap_without_spin_orbit_coupling_eV": 3.74, "spin_orbit_coupling_included": true, "bare_ionisation_energy_eV": 9.42, "bare_electron_affinity_eV": 4.19}, "fit": "4 cells of CdF₂(111) on 1 of YF₃(101), with [1-21] along [010], in 52.7 Å² and 168 atoms; the film is strained by +3.8% and +1.3% in the plane and −2.9% along its normal", "values": {"valence_offset_eV": 1.2, "conduction_offset_eV": -3.89, "work_of_separation_J_per_m2": 1.01, "shortest_distance_across_A": 2.19, "interface_dipole_eV": -0.28, "alignment": "straddling (type I), with the lower conduction edge in CdF₂ and the higher valence edge in CdF₂"}, "standard_errors": {}, "definitions": {"valence_offset_eV": "The film's valence edge less the substrate's.", "conduction_offset_eV": "The film's conduction edge less the substrate's.", "work_of_separation_J_per_m2": "The energy to part the interface into two relaxed slabs, with the film still strained.", "shortest_distance_across_A": "The shortest distance between an atom of the substrate and one of the film.", "interface_dipole_eV": "How far joining raises the film's levels against the substrate's, from where a common vacuum level puts them."}, "search": ["the learned potential PET-MAD, with D3's dispersion, relaxed 32 placings, and has a work of separation of 1.02 J/m² for this one", "YF₃ ends, before relaxing and in one cell of its face, in F, F at 0.6 Å, F₂ at 1.0 Å, Y at 1.3 Å (the cut goes through a plane of F₂, and leaves it partly filled, with F)", "CdF₂ ends, before relaxing and in one cell of its face, in F, Cd at 0.8 Å, F at 1.6 Å"], "other_endings": [], "bonding": "shortest distance across 2.19 Å (Cd–F, the film's atom first); contacts within 1.17 times their covalent radii and 0.7 Å of both atoms' shortest: Cd–F 3.8 per nm² at 2.19–2.24 Å, F–Y 5.7 per nm² at 2.22–2.43 Å", "structure": {"cell_A": [[6.835, 0.0, 0.0], [0.0, 7.708, 0.0], [0.0, 0.0, 53.76]], "symbols": "F F F F Y Y F F F F Y Y F F F F F F F F Y Y F F F F Y Y F F F F F F F F Y Y F F F F Y Y F F F F F F F F Y Y F F F F Y Y F F F F F F F F Y Y F F F F Y Y F F F F F F F F Y Y F F F F Y Y F F F F F Cd F F Cd F F Cd F F Cd F F Cd F F Cd F F Cd F F Cd F F Cd F F Cd F F Cd F F Cd F F Cd F F Cd F F Cd F F Cd F F Cd F F Cd F F Cd F F Cd F F Cd F F Cd F F Cd F F Cd F", "substrate_atoms": 96, "positions_from_the_learned_potential_A": [[1.71, 5.77, 7.38], [1.71, 2.04, 7.92], [3.79, 0.32, 8.15], [6.47, 0.32, 8.15], [1.71, 4.05, 8.72], [1.71, 7.63, 8.82], [3.89, 3.42, 8.94], [6.36, 3.42, 8.94], [3.09, 5.75, 9.5], [0.33, 5.75, 9.5], [5.13, 1.41, 9.49], [5.13, 4.99, 10.12], [2.98, 1.25, 10.33], [0.44, 1.25, 10.33], [5.13, 7.21, 10.72], [1.71, 3.67, 10.91], [5.13, 2.98, 11.28], [1.71, 7.03, 11.61], [3.86, 5.31, 11.95], [6.39, 5.31, 11.95], [1.71, 1.48, 12.21], [1.71, 5.08, 12.72], [3.86, 0.91, 12.76], [6.39, 0.91, 12.76], [2.99, 3.23, 13.12], [0.43, 3.23, 13.12], [5.13, 6.76, 13.19], [5.13, 2.6, 13.64], [2.99, 6.51, 13.97], [0.43, 6.51, 13.97], [5.13, 4.8, 14.36], [1.71, 1.16, 14.51], [5.13, 0.53, 14.97], [1.71, 4.6, 15.12], [3.85, 2.89, 15.52], [6.4, 2.89, 15.52], [1.71, 6.79, 15.84], [1.71, 2.63, 16.29], [3.85, 6.17, 16.36], [6.4, 6.17, 16.36], [2.99, 0.78, 16.71], [0.43, 0.78, 16.71], [5.13, 4.32, 16.78], [5.13, 0.16, 17.23], [2.99, 4.06, 17.55], [0.43, 4.06, 17.55], [5.13, 2.35, 17.95], [1.71, 6.43, 18.1], [5.13, 5.79, 18.56], [1.71, 2.16, 18.71], [3.85, 0.45, 19.1], [6.4, 0.45, 19.1], [1.71, 4.35, 19.43], [1.71, 0.19, 19.88], [3.85, 3.72, 19.95], [6.4, 3.72, 19.95], [2.99, 6.05, 20.29], [0.43, 6.05, 20.29], [5.13, 1.88, 20.37], [5.13, 5.42, 20.81], [2.99, 1.62, 21.14], [0.43, 1.62, 21.14], [5.13, 7.62, 21.53], [1.71, 3.98, 21.68], [5.13, 3.35, 22.14], [1.71, 7.42, 22.29], [3.85, 5.71, 22.69], [6.4, 5.71, 22.69], [1.71, 1.91, 23.01], [1.71, 5.46, 23.5], [3.84, 1.29, 23.52], [6.4, 1.3, 23.5], [2.98, 3.61, 23.87], [0.44, 3.61, 23.89], [5.13, 7.15, 23.94], [5.13, 2.99, 24.41], [2.97, 6.91, 24.71], [0.45, 6.91, 24.7], [5.14, 5.17, 25.09], [1.67, 1.55, 25.43], [5.15, 0.96, 25.66], [1.71, 5.03, 25.99], [3.81, 3.28, 26.25], [6.44, 3.27, 26.3], [1.71, 7.22, 26.7], [1.73, 3.1, 27.28], [3.83, 6.61, 27.0], [6.44, 6.61, 26.99], [3.0, 1.21, 27.62], [0.42, 1.18, 27.79], [5.11, 4.73, 27.48], [5.11, 0.6, 27.86], [3.1, 4.47, 28.4], [0.32, 4.46, 28.44], [5.07, 2.73, 28.52], [5.19, 6.36, 29.01], [0.66, 4.53, 46.38], [5.19, 0.67, 45.66], [6.32, 6.45, 44.91], [5.16, 0.67, 43.36], [6.3, 6.45, 42.64], [0.6, 4.52, 41.9], [6.27, 6.45, 40.37], [0.58, 4.52, 39.63], [5.14, 0.67, 38.9], [0.58, 4.52, 37.36], [5.14, 0.67, 36.62], [6.28, 6.45, 35.88], [5.08, 0.67, 34.32], [6.27, 6.46, 33.6], [0.47, 4.5, 32.99], [6.68, 6.52, 31.3], [3.66, 6.4, 30.59], [4.98, 0.77, 30.07], [0.66, 0.67, 46.38], [5.19, 4.52, 45.66], [6.32, 2.6, 44.91], [5.16, 4.52, 43.36], [6.3, 2.6, 42.64], [0.6, 0.67, 41.9], [6.27, 2.6, 40.37], [0.58, 0.67, 39.63], [5.14, 4.52, 38.9], [0.58, 0.67, 37.36], [5.14, 4.52, 36.62], [6.28, 2.6, 35.88], [5.06, 4.52, 34.34], [6.25, 2.58, 33.63], [0.57, 0.68, 32.97], [6.44, 2.49, 31.34], [3.82, 2.66, 30.58], [4.96, 4.51, 30.59], [4.07, 6.45, 46.38], [1.77, 2.6, 45.66], [2.91, 0.67, 44.91], [1.75, 2.6, 43.36], [2.88, 0.67, 42.64], [4.02, 6.45, 41.9], [2.85, 0.67, 40.37], [4.0, 6.45, 39.63], [1.72, 2.6, 38.9], [3.99, 6.45, 37.36], [1.72, 2.6, 36.62], [2.86, 0.67, 35.88], [1.74, 2.61, 34.34], [2.83, 0.67, 33.64], [4.03, 6.44, 32.79], [2.74, 0.64, 31.34], [0.64, 0.7, 30.59], [1.76, 2.53, 29.6], [4.07, 2.6, 46.38], [1.77, 6.45, 45.66], [2.91, 4.53, 44.91], [1.75, 6.45, 43.36], [2.88, 4.52, 42.64], [4.02, 2.6, 41.9], [2.85, 4.52, 40.37], [4.0, 2.6, 39.63], [1.72, 6.45, 38.9], [3.99, 2.6, 37.36], [1.72, 6.45, 36.62], [2.86, 4.52, 35.88], [1.75, 6.43, 34.32], [2.83, 4.52, 33.63], [3.96, 2.62, 32.8], [2.49, 4.61, 31.3], [0.36, 4.46, 30.68], [1.85, 6.96, 29.08]], "relaxed_positions_A": [[1.71, 5.77, 7.38], [1.71, 2.04, 7.92], [3.79, 0.32, 8.15], [6.47, 0.32, 8.15], [1.71, 4.05, 8.72], [1.71, 7.63, 8.82], [3.89, 3.42, 8.94], [6.36, 3.42, 8.94], [3.09, 5.75, 9.5], [0.33, 5.75, 9.5], [5.13, 1.41, 9.49], [5.13, 4.99, 10.12], [2.98, 1.25, 10.33], [0.44, 1.25, 10.33], [5.13, 7.21, 10.72], [1.71, 3.67, 10.91], [5.13, 2.98, 11.28], [1.71, 7.03, 11.61], [3.86, 5.31, 11.95], [6.39, 5.31, 11.95], [1.71, 1.48, 12.21], [1.71, 5.08, 12.72], [3.86, 0.91, 12.76], [6.39, 0.91, 12.76], [2.99, 3.23, 13.12], [0.43, 3.23, 13.12], [5.13, 6.76, 13.19], [5.13, 2.6, 13.64], [2.99, 6.51, 13.97], [0.43, 6.51, 13.97], [5.13, 4.8, 14.36], [1.71, 1.16, 14.51], [5.13, 0.53, 14.97], [1.71, 4.6, 15.12], [3.85, 2.89, 15.52], [6.4, 2.89, 15.52], [1.71, 6.79, 15.84], [1.71, 2.63, 16.29], [3.85, 6.17, 16.36], [6.4, 6.17, 16.36], [2.99, 0.78, 16.71], [0.43, 0.78, 16.71], [5.13, 4.32, 16.78], [5.13, 0.16, 17.23], [2.99, 4.06, 17.55], [0.43, 4.06, 17.55], [5.13, 2.35, 17.95], [1.71, 6.43, 18.1], [5.13, 5.79, 18.56], [1.71, 2.16, 18.71], [3.85, 0.45, 19.1], [6.4, 0.45, 19.1], [1.71, 4.35, 19.43], [1.71, 0.19, 19.88], [3.85, 3.72, 19.95], [6.4, 3.72, 19.95], [2.99, 6.05, 20.29], [0.43, 6.05, 20.29], [5.13, 1.88, 20.37], [5.13, 5.42, 20.81], [2.99, 1.62, 21.14], [0.43, 1.62, 21.14], [5.13, 7.62, 21.53], [1.71, 3.98, 21.68], [5.13, 3.35, 22.14], [1.71, 7.42, 22.29], [3.85, 5.71, 22.69], [6.4, 5.71, 22.69], [1.71, 1.91, 23.01], [1.71, 5.46, 23.48], [3.84, 1.29, 23.52], [6.41, 1.29, 23.51], [2.98, 3.61, 23.87], [0.44, 3.61, 23.89], [5.13, 7.15, 23.92], [5.13, 2.99, 24.39], [2.97, 6.91, 24.7], [0.45, 6.91, 24.69], [5.14, 5.17, 25.09], [1.67, 1.54, 25.43], [5.14, 0.95, 25.66], [1.71, 5.02, 26.0], [3.81, 3.27, 26.25], [6.44, 3.25, 26.29], [1.71, 7.22, 26.66], [1.73, 3.1, 27.25], [3.83, 6.6, 27.0], [6.44, 6.61, 26.99], [3.0, 1.2, 27.63], [0.43, 1.17, 27.8], [5.11, 4.72, 27.45], [5.11, 0.58, 27.85], [3.12, 4.44, 28.41], [0.31, 4.44, 28.42], [5.07, 2.72, 28.53], [5.18, 6.33, 29.0], [0.65, 4.53, 46.36], [5.18, 0.67, 45.63], [6.32, 6.45, 44.88], [5.16, 0.67, 43.34], [6.29, 6.45, 42.62], [0.59, 4.52, 41.88], [6.27, 6.45, 40.35], [0.57, 4.52, 39.61], [5.13, 0.67, 38.88], [0.57, 4.52, 37.33], [5.13, 0.67, 36.6], [6.27, 6.45, 35.86], [5.06, 0.67, 34.31], [6.25, 6.46, 33.57], [0.47, 4.5, 32.99], [6.73, 6.52, 31.3], [3.65, 6.39, 30.56], [4.99, 0.75, 30.06], [0.65, 0.67, 46.36], [5.18, 4.53, 45.63], [6.32, 2.6, 44.88], [5.16, 4.52, 43.34], [6.29, 2.6, 42.62], [0.59, 0.67, 41.88], [6.27, 2.6, 40.35], [0.57, 0.67, 39.61], [5.13, 4.52, 38.88], [0.57, 0.67, 37.33], [5.13, 4.52, 36.6], [6.27, 2.6, 35.86], [5.04, 4.53, 34.33], [6.22, 2.58, 33.6], [0.56, 0.68, 32.99], [6.44, 2.48, 31.33], [3.83, 2.67, 30.56], [4.96, 4.52, 30.69], [4.07, 6.45, 46.36], [1.77, 2.6, 45.63], [2.9, 0.67, 44.88], [1.74, 2.6, 43.34], [2.88, 0.67, 42.62], [4.01, 6.45, 41.88], [2.85, 0.67, 40.35], [3.99, 6.45, 39.61], [1.72, 2.6, 38.88], [3.99, 6.45, 37.33], [1.71, 2.6, 36.6], [2.86, 0.67, 35.86], [1.74, 2.61, 34.33], [2.82, 0.67, 33.61], [4.02, 6.45, 32.76], [2.73, 0.64, 31.33], [0.64, 0.71, 30.53], [1.76, 2.54, 29.58], [4.07, 2.6, 46.36], [1.77, 6.45, 45.63], [2.9, 4.53, 44.88], [1.74, 6.45, 43.34], [2.88, 4.52, 42.62], [4.01, 2.6, 41.88], [2.85, 4.52, 40.35], [3.99, 2.6, 39.61], [1.72, 6.45, 38.88], [3.99, 2.6, 37.33], [1.71, 6.45, 36.6], [2.86, 4.52, 35.86], [1.74, 6.44, 34.31], [2.83, 4.53, 33.6], [3.95, 2.62, 32.78], [2.47, 4.61, 31.3], [0.36, 4.45, 30.66], [1.85, 6.96, 29.07]], "largest_force_eV_per_A": 0.043}, "notes_on_the_results": {"warnings": ["YF₃'s bare levels, and so the dipole, are those of its partly filled plane, and may be far from a real surface's. So may the line-up, where the crystals hardly bond."]}, "run_times": ["structure search with the learned potential PET-MAD and D3 (168 atoms): 883 s on 16 vCPUs (AMD EPYC).", "r²SCAN+rVV10 potentials and edges of a bulk crystal in our DFT code, 2 runs (3 to 16 atoms): 5 to 8 s each on 16 vCPUs (AMD EPYC).", "HSE06 band edges of a bulk crystal in our DFT code, 2 runs (3 to 16 atoms): 5 to 9 s each on 16 vCPUs (AMD EPYC, Intel Xeon).", "r²SCAN+rVV10 relaxation of a slab in our DFT code, 3 runs (72 to 168 atoms): 36 to 185 s each on 16 vCPUs (AMD EPYC).", "r²SCAN+rVV10 single point of a slab in our DFT code, 3 runs (72 to 168 atoms): 54 to 274 s each on 16 vCPUs (AMD EPYC)."]}